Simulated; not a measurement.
{"formula": "ScNi5Sb", "space_group": "P4/mmm", "property": "plasma frequency and Fermi velocity", "method": {"name": "r²SCAN", "program": "The DFT code and BoltzTraP2 26.3.1", "known_error": "In our tests on 28 metals, its plasma frequencies missed the measured ones by 13% in the median and were mostly too high, most of all in the magnets Fe and FeSn, at 1.7 and 2.6 times the measured."}, "notes": ["BoltzTraP2 interpolated the bands from 495 irreducible k-points. The sums over the Fermi surface are at 300 K, without spin–orbit coupling. The plasma frequency is Drude's, unscreened. All electrons are taken to have one mean free path λ, which isn't calculated. Correlations that make electrons heavier are left out."], "values": {"plasma_frequency_eV": 2.47, "rms_fermi_velocity_1e5_m_per_s": 4.29, "resistivity_times_mean_free_path_1e-16_ohm_m2": 38.0, "lowest_plasma_frequency_eV": 2.26, "highest_plasma_frequency_eV": 2.84, "resistivity_times_mean_free_path_along_best_axis_1e-16_ohm_m2": 30.3, "resistivity_times_mean_free_path_along_worst_axis_1e-16_ohm_m2": 43.5}, "structure": {"cell": {"a": 3.694, "c": 7.072}, "sites": [["Sc", "1a", 0, 0, 0], ["Ni", "1c", 0.5, 0.5, 0], ["Ni", "4i", 0, 0.5, 0.2571], ["Sb", "1d", 0.5, 0.5, 0.5]], "relaxed_in": "r²SCAN", "starting_structure": "a guess, made by putting other elements into a known structure and scaling its cell"}, "ground_state": {"method": "r²SCAN", "program": "dft", "energy_above_hull_meV_per_atom": 209, "magnetic_order": "none"}, "notes_on_the_results": {"notes": ["The plasma frequency is 2.26 eV in the ab plane and 2.84 along c, with a root mean square of 2.47. On their own k-mesh, these sums have 0.18 states per eV and atom at the Fermi level.", "The resistivity times λ is 43.5 × 10⁻¹⁶ Ω m² in the ab plane and 30.3 along c, with a harmonic mean of 38.0."]}, "run_times": {"this_property": ["r²SCAN single point with band energies, 2 runs (7 atoms, 486 k-points): 14 s (bands at 90 k-points) and 18 s (bands at 196 k-points) on 4 vCPUs.", "r²SCAN single point with band energies, 3 runs (7 atoms, 486 k-points): from 10 s (bands at 320 k-points) to 11 s (bands at 495 k-points) on 16 vCPUs (AMD EPYC), summing to 31 s.", "BoltzTraP2, band interpolation and Boltzmann transport, 3 runs (7 atoms, 5 bands): from 5 s (90 irreducible k-points) to 7 s (495 irreducible k-points) on 4 vCPUs, summing to 17 s.", "Together these used 12 vCPU-minutes."]}}